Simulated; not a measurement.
{"formula": "Gd3Mg2Au3In", "space_group": "Amm2", "property": "magnetic ground state among collinear orders", "method": {"name": "r²SCAN", "program": "dft", "known_error": "On compounds whose moments are Gd's in our tests, it told rightly whether a magnet has a net moment or is an antiferromagnet in 74 of 88, and gave a net moment to 14 of the 68 antiferromagnets. Its competing phases and elements may have used any of our builds. Put on one zero, their energies agreed within 0.13 meV per atom in nine of ten, but about one magnetic run in fifty ended in another state."}, "notes": ["The moments are spins alone, and a site's is that within a sphere whose radius is about 0.4 of its atom's shortest bond.", "A label such as Gd1 counts that element's sites, in the structure's order.", "The values with spin–orbit coupling rest on a further run, with no atom moved and the spins started along c. All the others leave it out.", "r²SCAN can choose the wrong magnetic order in a metal."], "caution": "Some of these results are doubtful; see the notes after them.", "structure": {"cell": {"a": 4.097, "b": 13.161, "c": 7.716}, "sites": [["Gd", "2a", 0, 0, 0], ["Gd", "4d", 0, 0.2045, 0.3783], ["Mg", "4e", 0.5, 0.1228, 0.7072], ["Au", "2a", 0, 0, 0.5985], ["Au", "4e", 0.5, 0.17, 0.0806], ["In", "2b", 0.5, 0, 0.3356]], "relaxed_in": "r²SCAN", "starting_structure": "a guess, made by putting other elements into another crystal's structure, and relaxing or resizing it with learned potentials"}, "values": {"magnetic_order": "antiferromagnetic", "kind_of_order_is_decided_in_this_method": true, "net_moment_μB_per_formula_unit": 0.0, "site_moments_μB": {"Gd1": [7.17, -7.17], "Gd2": [7.19, -7.19]}, "with_spin_orbit": {"sizes_of_spin_moments_μB": {"Gd": 7.15}}, "without_it_on_the_same_k_points": {"sizes_of_spin_moments_μB": {"Gd": 7.18}}, "list_of_orders": [{"order": "the ground state's order (spins opposed in all of the Gd1–Gd2 pairs at 3.95 Å, none at 4.03 Å and all of the Gd1–Gd1 pairs at 4.10 Å)", "energy_meV_per_magnetic_atom": -15.9}, {"order": "spins opposed in none of the Gd1–Gd2 pairs at 3.95 Å, all at 4.03 Å and all of the Gd1–Gd1 pairs at 4.10 Å", "energy_meV_per_magnetic_atom": -3.5}, {"order": "spins opposed in none of the Gd1–Gd2 pairs at 3.95 Å, half at 4.03 Å and all of the Gd1–Gd1 pairs at 4.10 Å", "energy_meV_per_magnetic_atom": -0.9}, {"order": "parallel spins", "energy_meV_per_magnetic_atom": 0}]}, "ground_state": {"method": "r²SCAN", "program": "dft", "energy_above_hull_meV_per_atom": 0}, "notes_on_the_results": {"notes": ["By their coarse meshes of k-points, the list's energies can be several meV off.", "Spins are opposed in all of the Gd1–Gd2 pairs at 3.97 Å and in none at 4.00 Å.", "This is the lowest state found from ten collinear starts. The list's distances and energies, per Gd, are from rougher runs with fewer k-points, on the structure relaxed from parallel spins. With the two compared states relaxed and with the full k-points, this state lies 17.3 meV per Gd below parallel spins. The list leaves out further states, from −0.1 up."]}}